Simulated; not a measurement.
{"series": "N replaced by 3 F, on a rearranged form of bare β-Si₃N₄(0001)", "what_changes": "the coverage", "about": "These values are gathered from the members' own records, and the series may have further members that aren't given here. A pair of members is compared in the methods that have both. The methods disagree on it if two put it in opposite orders, each by more than any stated margin, and it's otherwise too close to tell if one is within that margin. Signs are counted likewise. A percentage is null where the mean size is within the margin. Agreement between methods doesn't show that they're right.", "quantities": [{"quantity": "the mean energy of N(surface) + 3 HF(g) → 3 F(surface) + NH₃(g), in eV", "methods_and_checks": ["r²SCAN+rVV10, on the lowest structures that a search on learned potentials and DFT's relaxations found. A mean or a change counts from the starting surface. RPBE, rev-vdW-DF2 and HSE06 are single points on the r²SCAN+rVV10 structures and lattice, and of those only rev-vdW-DF2 has dispersion. The cell keeps the untreated lattice, so a modified layer can be strained. Energies have no zero-point, thermal or spin–orbit terms, and none is a barrier. These values haven't been checked against measurements. The starting surface is a rearranged form, which a search with nothing added found below the surface as it was first made."], "members": [{"member": "0.7 per nm², or 1/3 for each (1×1) cell of the unreconstructed face", "note": "Back bonds broken in the cell, besides those of the atoms that were exchanged: 2. Added atoms that lie beneath a neighbour: 0. Atoms other than H, N, O, S and halogens that lie over 1.2 Å from the starting places that they best match: 1 Si (up to 1.5 Å). New bonds among the surface's own atoms: 1 Si–N.", "r²SCAN+rVV10": -8.34, "RPBE": -7.04, "rev-vdW-DF2": -7.42, "HSE06": -7.96}, {"member": "1.3 per nm², or 2/3 for each (1×1) cell of the unreconstructed face", "note": "Back bonds broken in the cell, besides those of the atoms that were exchanged: 5. Added atoms that lie beneath a neighbour: 0. Atoms other than H, N, O, S and halogens that lie over 1.2 Å from the starting places that they best match: 4 Si (up to 1.7 Å). New bonds among the surface's own atoms: 5 Si–N. These changes count from the rearranged start. Of the back bonds of the surface as it was first made it breaks fewer (4), so some may only undo that rearrangement.", "r²SCAN+rVV10": -8.99, "RPBE": -7.71, "rev-vdW-DF2": -8.18, "HSE06": -8.66}, {"member": "2.0 per nm², or 1 for each (1×1) cell of the unreconstructed face", "note": "Back bonds broken in the cell, besides those of the atoms that were exchanged: 3. Added atoms that lie beneath a neighbour: 0. Atoms other than H, N, O, S and halogens that lie over 1.2 Å from the starting places that they best match: 6 Si (up to 1.4 Å). New bonds among the surface's own atoms: 3 Si–N. These changes count from the rearranged start. Of the back bonds of the surface as it was first made it breaks fewer (none), so some may only undo that rearrangement.", "r²SCAN+rVV10": -9.27, "RPBE": -8.09, "rev-vdW-DF2": -8.42, "HSE06": -9.01}, {"member": "2.7 per nm², or 4/3 for each (1×1) cell of the unreconstructed face", "note": "Back bonds broken in the cell, besides those of the atoms that were exchanged: 2. Added atoms that lie beneath a neighbour: 0. Atoms other than H, N, O, S and halogens that lie over 1.2 Å from the starting places that they best match: 5 Si (up to 1.4 Å). New bonds among the surface's own atoms: 2 Si–N. These changes count from the rearranged start. Of the back bonds of the surface as it was first made it breaks fewer (none), so some may only undo that rearrangement. Its own record lists a doubt.", "r²SCAN+rVV10": -7.64, "RPBE": -6.42, "rev-vdW-DF2": -6.87, "HSE06": -7.26}, {"member": "4.0 per nm², or 2 for each (1×1) cell of the unreconstructed face", "note": "Back bonds broken in the cell, besides those of the atoms that were exchanged: 3. Added atoms that lie beneath a neighbour: 0. Atoms other than H, N, O, S and halogens that lie over 1.2 Å from the starting places that they best match: 4 Si (up to 2.8 Å). New bonds among the surface's own atoms: 5 Si–N. These changes count from the rearranged start. Of the back bonds of the surface as it was first made it breaks fewer (none), so some may only undo that rearrangement.", "r²SCAN+rVV10": -6.79, "RPBE": -5.4, "rev-vdW-DF2": -6.07, "HSE06": -6.25}, {"member": "5.3 per nm², or 8/3 for each (1×1) cell of the unreconstructed face", "note": "Back bonds broken in the cell, besides those of the atoms that were exchanged: 3. Added atoms that lie beneath a neighbour: 0. Atoms other than H, N, O, S and halogens that lie over 1.2 Å from the starting places that they best match: 6 Si (up to 2.7 Å; 2 lifted by over 1.5 Å, and at most 2.1). New bonds among the surface's own atoms: 5 Si–N. These changes count from the rearranged start. Of the back bonds of the surface as it was first made it breaks fewer (1), so some may only undo that rearrangement.", "r²SCAN+rVV10": -5.87, "RPBE": -4.7, "rev-vdW-DF2": -5.23, "HSE06": -5.37}], "agreement": {"margin": 0.03, "all methods": {"on_each_member's_sign": {"agree": 6, "disagree": 0}, "on_each_pair's_order": {"agree": 15, "disagree": 0}}, "RPBE against r²SCAN+rVV10": {"on_each_member's_sign": {"agree": 6, "disagree": 0}, "on_each_pair's_order": {"agree": 15, "disagree": 0}, "mean_difference": 1.26, "mean_absolute_difference_as_percent_of_the_mean_size": 16.1, "mean_absolute_difference_in_changes_between_members_as_percent_of_their_mean_size": 6.3}, "rev-vdW-DF2 against r²SCAN+rVV10": {"on_each_member's_sign": {"agree": 6, "disagree": 0}, "on_each_pair's_order": {"agree": 15, "disagree": 0}, "mean_difference": 0.785, "mean_absolute_difference_as_percent_of_the_mean_size": 10.0, "mean_absolute_difference_in_changes_between_members_as_percent_of_their_mean_size": 7.5}, "HSE06 against r²SCAN+rVV10": {"on_each_member's_sign": {"agree": 6, "disagree": 0}, "on_each_pair's_order": {"agree": 15, "disagree": 0}, "mean_difference": 0.398, "mean_absolute_difference_as_percent_of_the_mean_size": 5.1, "mean_absolute_difference_in_changes_between_members_as_percent_of_their_mean_size": 7.9}}}, {"quantity": "the rise of the vacuum level over the slab's inside, in eV", "methods_and_checks": ["r²SCAN+rVV10, on the lowest structures that a search on learned potentials and DFT's relaxations found. A mean or a change counts from the starting surface. RPBE, rev-vdW-DF2 and HSE06 are single points on the r²SCAN+rVV10 structures and lattice, and of those only rev-vdW-DF2 has dispersion. The cell keeps the untreated lattice, so a modified layer can be strained. Energies have no zero-point, thermal or spin–orbit terms, and none is a barrier. These values haven't been checked against measurements. The starting surface is a rearranged form, which a search with nothing added found below the surface as it was first made. A rebuilt layer's shift of levels depends on the structure that its search ended in, which all the methods share. In 76 such layers a second search moved it by a mean 22% (0.24 eV) in r²SCAN+rVV10, and by up to 2 eV, with a change of sign. It moved 78 plain overlayers' shifts by a mean 4%, and seven of those by 0.05 to 0.5 eV."], "members": [{"member": "0.7 per nm², or 1/3 for each (1×1) cell of the unreconstructed face", "r²SCAN+rVV10": 0.27, "RPBE": 0.27, "rev-vdW-DF2": 0.26, "HSE06": 0.3}, {"member": "1.3 per nm², or 2/3 for each (1×1) cell of the unreconstructed face", "r²SCAN+rVV10": 0.55, "RPBE": 0.54, "rev-vdW-DF2": 0.53, "HSE06": 0.6}, {"member": "2.0 per nm², or 1 for each (1×1) cell of the unreconstructed face", "r²SCAN+rVV10": 0.74, "RPBE": 0.71, "rev-vdW-DF2": 0.7, "HSE06": 0.81}, {"member": "2.7 per nm², or 4/3 for each (1×1) cell of the unreconstructed face", "note": "Its own record lists a doubt.", "r²SCAN+rVV10": 0.84, "RPBE": 0.81, "rev-vdW-DF2": 0.8, "HSE06": 0.93}, {"member": "4.0 per nm², or 2 for each (1×1) cell of the unreconstructed face", "r²SCAN+rVV10": 1.12, "RPBE": 1.07, "rev-vdW-DF2": 1.05, "HSE06": 1.22}, {"member": "5.3 per nm², or 8/3 for each (1×1) cell of the unreconstructed face", "r²SCAN+rVV10": 1.35, "RPBE": 1.3, "rev-vdW-DF2": 1.28, "HSE06": 1.47}], "agreement": {"margin": 0.03, "all methods": {"on_each_member's_sign": {"agree": 6, "disagree": 0}, "on_each_pair's_order": {"agree": 15, "disagree": 0}}, "RPBE against r²SCAN+rVV10": {"on_each_member's_sign": {"agree": 6, "disagree": 0}, "on_each_pair's_order": {"agree": 15, "disagree": 0}, "mean_difference": -0.0283, "mean_absolute_difference_as_percent_of_the_mean_size": 3.5, "mean_absolute_difference_in_changes_between_members_as_percent_of_their_mean_size": 5.1}, "rev-vdW-DF2 against r²SCAN+rVV10": {"on_each_member's_sign": {"agree": 6, "disagree": 0}, "on_each_pair's_order": {"agree": 15, "disagree": 0}, "mean_difference": -0.0417, "mean_absolute_difference_as_percent_of_the_mean_size": 5.1, "mean_absolute_difference_in_changes_between_members_as_percent_of_their_mean_size": 6.2}, "HSE06 against r²SCAN+rVV10": {"on_each_member's_sign": {"agree": 6, "disagree": 0}, "on_each_pair's_order": {"agree": 15, "disagree": 0}, "mean_difference": 0.0767, "mean_absolute_difference_as_percent_of_the_mean_size": 9.4, "mean_absolute_difference_in_changes_between_members_as_percent_of_their_mean_size": 8.6}}}, {"quantity": "the energy to take off SiF₄(g), in eV", "methods_and_checks": ["r²SCAN+rVV10. Each value is one local removal from the lowest structure that a search found, with ligands from within 5 Å. What stays behind was only relaxed, so a value is an upper bound, and can jump by several eV between members with the atom that was within reach and how well its hole heals. All the methods share those structures, so their agreement doesn't make such a jump a trend in etching. None has been checked against a measurement. RPBE, rev-vdW-DF2 and HSE06 are single points on the r²SCAN+rVV10 structures and lattice, and of those only rev-vdW-DF2 has dispersion. The cell keeps the untreated lattice, so a modified layer can be strained. Energies have no zero-point, thermal or spin–orbit terms, and none is a barrier."], "members": [{"member": "1.3 per nm², or 2/3 for each (1×1) cell of the unreconstructed face", "note": "Bonds cut: 3 Si–N and 3 Si–F. It had 1 of its 4 ligands, and took 3 from other atoms.", "r²SCAN+rVV10": 10.02, "RPBE": 8.4, "rev-vdW-DF2": 9.33, "HSE06": 9.74}, {"member": "2.0 per nm², or 1 for each (1×1) cell of the unreconstructed face", "note": "Bonds cut: 3 Si–F and 3 Si–N. It had 1 of its 4 ligands, and took 3 from other atoms.", "r²SCAN+rVV10": 10.47, "RPBE": 8.86, "rev-vdW-DF2": 9.77, "HSE06": 10.17}, {"member": "2.7 per nm², or 4/3 for each (1×1) cell of the unreconstructed face", "note": "Bonds cut: 2 Si–N and 2 Si–F. It had 2 of its 4 ligands, and took 2 from other atoms. Its own record lists a doubt.", "r²SCAN+rVV10": 5.67, "RPBE": 4.11, "rev-vdW-DF2": 5.13, "HSE06": 5.17}, {"member": "4.0 per nm², or 2 for each (1×1) cell of the unreconstructed face", "note": "Bonds cut: 2 Si–N and 2 Si–F. It had 2 of its 4 ligands, and took 2 from other atoms.", "r²SCAN+rVV10": 6.44, "RPBE": 4.19, "rev-vdW-DF2": 5.66, "HSE06": 5.64}, {"member": "5.3 per nm², or 8/3 for each (1×1) cell of the unreconstructed face", "note": "Bonds cut: 1 Si–F and 1 Si–N. It had 3 of its 4 ligands, and took 1 from other atoms.", "r²SCAN+rVV10": 1.75, "RPBE": 0.58, "rev-vdW-DF2": 1.43, "HSE06": 1.18}], "agreement": {"margin": 0.03, "all methods": {"on_each_member's_sign": {"agree": 5, "disagree": 0}, "on_each_pair's_order": {"agree": 10, "disagree": 0}}, "RPBE against r²SCAN+rVV10": {"on_each_member's_sign": {"agree": 5, "disagree": 0}, "on_each_pair's_order": {"agree": 10, "disagree": 0}, "mean_difference": -1.64, "mean_absolute_difference_as_percent_of_the_mean_size": 23.9, "mean_absolute_difference_in_changes_between_members_as_percent_of_their_mean_size": 10.2}, "rev-vdW-DF2 against r²SCAN+rVV10": {"on_each_member's_sign": {"agree": 5, "disagree": 0}, "on_each_pair's_order": {"agree": 10, "disagree": 0}, "mean_difference": -0.606, "mean_absolute_difference_as_percent_of_the_mean_size": 8.8, "mean_absolute_difference_in_changes_between_members_as_percent_of_their_mean_size": 5.0}, "HSE06 against r²SCAN+rVV10": {"on_each_member's_sign": {"agree": 5, "disagree": 0}, "on_each_pair's_order": {"agree": 10, "disagree": 0}, "mean_difference": -0.49, "mean_absolute_difference_as_percent_of_the_mean_size": 7.1, "mean_absolute_difference_in_changes_between_members_as_percent_of_their_mean_size": 6.0}}}]}